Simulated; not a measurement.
{"material": "P-6m2 TaN(10-10) on P-3m1 CaZn₂P₂(0001)", "family": "metals on semiconductors and insulators", "design": {"substrate": "CaZn2P2", "film": "TaN P-6m2", "fit": 1}, "method": "One abrupt interface between two stoichiometric slabs in vacuum, at 0 K, with the film strained to the substrate. Indices are on the axes of each space group's standard setting. Each crystal was relaxed beforehand in r²SCAN+rVV10 in VASP. The learned potential PET-MAD ranked its faces and endings, and with D3 chose the arrangement, and but for magnetic metals and some other magnets set the film's thinning and inner displacements and each slab's far face, which DFT holds as they are. r²SCAN+rVV10 in our DFT code (PAW, 480 eV, dipole correction) relaxed up to 6 Å on each side of the interface, and the same atoms of each slab alone, for up to three pairs of endings. The values are those of the pair with the highest work of separation less the cost of its two cuts, which is the potential's less what the bare slabs gain in DFT. Band edges are those of the unstrained bulk crystals in HSE06, plus any spin–orbit shift from r²SCAN in VASP, lined up by the atoms' potentials in each slab's middle, and followed to the interface along any field there.", "check_against_measurements": {"summary": "The barriers were compared with published measurements on 249 pairs, whatever face was measured and with a pair's two barriers related by its measured gap, and were 0.45 eV off for electrons and 0.53 for holes (root mean square), with the largest misses on wide gaps. Their differences between two substrates under one metal beat predicting none, though for electrons only narrowly without the gaps of over 5 eV, but those between two metals on one substrate didn't: they were 0.44 eV off against 0.38, though 70% of those measured at 0.2 eV or more had the right sign. The works were compared with those of 62 pairs, mostly from liquid drops on ceramics or glass and then raised by 28% (the median by which the solid metals' calculated surface energies exceed their liquids' measured surface tensions), and were 0.76 J/m² too high on average, most of all on nitrides, SiC and diamond, and their differences were worse than predicting none (1.04 against 0.54 J/m²). The dipole is unchecked. Where two metals' barriers were calculated to differ by 0.65 eV or more, the measured difference was typically a third of that, so a ranking of metals is the calculation's, and may not hold in real contacts. The 25 electron barriers that were calculated at 0.6 eV or less, with 1.5 eV or more for holes, were 0.5 eV too low on average. About a fifth of the library was added after this comparison: most of its magnets, ordered alloys and semimetals, every crystal of over 24 atoms, and those with Pr, Nd or a noble gas. Eleven electron barriers with those metals, seven of them Cr's, were then 0.77 eV off, or 0.43 without Cr on BN, which was 2.2 eV too low. Three more were stopped unfinished.", "properties": {"electron barrier": {"bar": "missed, with an error in a change of substrate of 0.63 eV, against a bar of 0.40 and 1.31 for predicting no change", "least_change_taken_as_resolved": "0.65 eV"}, "hole barrier": {"bar": "missed, with an error in a change of substrate of 0.80 eV, against a bar of 0.40 and 1.71 for predicting no change", "least_change_taken_as_resolved": "0.8 eV"}}, "failed": {"a barrier's change between two metals on one substrate": "an error of 0.44 eV, against a bar of 0.40 and 0.38 for predicting no change", "work of separation": "an error in a change of 1.04 J/m², against a bar of 0.45 and 0.54 for predicting no change"}}, "known_limit": "Against measurements of liquid metals on crystals with a gap, this method's works of separation did worse than predicting no change. They are those of ideal, clean faces, and can be many times the measured ones, above all on diamond, SiC and nitrides.", "warnings": ["Nothing tests how far the two crystals would react in time, or whether this interface could be grown. Other faces, endings or oxygen contents can give very different values."], "caution": "Some of these results are doubtful; see the notes after them.", "substrate": {"formula": "CaZn2P2", "space_group": "P-3m1", "lattice_lengths_A": [4.004, 4.004, 6.79], "face": "(0001)", "cells_in_the_ending": 1, "outer_planes_before_relaxing": "Zn, P at 0.7 Å, Ca at 2.5 Å", "on_the_relaxed_bare_face": "each element's outermost atom lies at a depth of 0.0 Å for Zn, 0.4 Å for P and 2.3 Å for Ca", "hse06_gap_eV": 1.5, "r2scan_rvv10_gap_without_spin_orbit_coupling_eV": 1.08, "spin_orbit_coupling_included": true, "bare_ionisation_energy_eV": 4.84, "bare_electron_affinity_eV": 3.34}, "film": {"formula": "TaN", "space_group": "P-6m2", "lattice_lengths_A": [2.931, 2.931, 2.881], "face": "(10-10)", "cells_in_the_ending": 1, "outer_planes_before_relaxing": "N, Ta at 0.8 Å, N at 2.5 Å", "on_the_relaxed_bare_face": "each element's outermost atom lies at a depth of 0.0 Å for N and 0.6 Å for Ta", "note": "The lattice lengths are the unstrained crystal's, and the bare levels the strained film's.", "bare_work_function_eV": 5.49}, "fit": "5 cells of TaN(10-10) on 3 of CaZn₂P₂(0001), with [1-213] along [11-20], in 41.6 Å² and 110 atoms; the film is strained by +1.4% and −2.7% in the plane and +0.5% along its normal", "values": {"electron_barrier_eV": 1.51, "hole_barrier_eV": -0.01, "work_of_separation_J_per_m2": 0.7, "shortest_distance_across_A": 2.16, "interface_dipole_eV": 0.64}, "standard_errors": {"electron_barrier_eV": 0.2, "hole_barrier_eV": 0.2, "interface_dipole_eV": 0.2}, "definitions": {"electron_barrier_eV": "The substrate's conduction edge less the Fermi level.", "hole_barrier_eV": "The Fermi level less the substrate's valence edge.", "work_of_separation_J_per_m2": "The energy to part the interface into two relaxed slabs, with the film still strained.", "shortest_distance_across_A": "The shortest distance between an atom of the substrate and one of the film.", "interface_dipole_eV": "How far joining raises the film's levels against the substrate's, from where a common vacuum level puts them.", "standard_errors": "Rough allowances for tied endings, a field in a slab, charge in r²SCAN's bands or a semimetal's gap on the k-mesh. They aren't statistical, and leave out the method's own error."}, "search": ["the learned potential PET-MAD, with D3's dispersion, relaxed 32 placings, and has a work of separation of 0.72 J/m² for this one", "CaZn₂P₂ ends, before relaxing and in one cell of its face, in Zn, P at 0.7 Å, Ca at 2.5 Å", "TaN ends, before relaxing and in one cell of its face, in N, Ta at 0.8 Å, N at 2.5 Å"], "other_endings": [], "bonding": "shortest distance across 2.16 Å (N–Zn, the film's atom first); contacts within 1.17 times their covalent radii and 0.7 Å of both atoms' shortest: N–Zn 4.8 per nm² at 2.16–2.20 Å, Ta–Zn 2.4 per nm² at 3.28 Å", "structure": {"cell_A": [[4.004, 0.0, 0.0], [-2.002, 10.402, 0.0], [0.0, 0.0, 51.84]], "symbols": "Zn P Ca P Zn Zn P Ca P Zn Zn P Ca P Zn Zn P Ca P Zn Zn P Ca P Zn Zn P Ca P Zn Zn P Ca P Zn Zn P Ca P Zn Zn P Ca P Zn Zn P Ca P Zn Zn P Ca P Zn Zn P Ca P Zn Ta N Ta N Ta N Ta N Ta N Ta N Ta N Ta N Ta N Ta N Ta N Ta N Ta N Ta N Ta N Ta N Ta N Ta N Ta N Ta N Ta N Ta N Ta N Ta N Ta N", "substrate_atoms": 60, "positions_from_the_learned_potential_A": [[2.0, 1.16, 6.82], [-0.0, 2.31, 7.17], [2.0, 10.4, 9.09], [2.0, 1.16, 10.86], [0.0, 2.31, 11.55], [2.0, 1.16, 13.36], [0.0, 2.31, 14.07], [0.0, 0.0, 15.85], [2.0, 1.16, 17.64], [0.0, 2.31, 18.34], [2.0, 1.16, 20.15], [0.0, 2.31, 20.86], [0.0, 0.0, 22.64], [2.0, 1.16, 24.43], [0.0, 2.31, 25.13], [2.0, 1.16, 26.94], [-0.0, 2.31, 27.61], [-0.0, 0.03, 29.46], [2.0, 1.19, 31.18], [0.0, 2.38, 31.92], [-0.0, 4.62, 6.82], [2.0, 5.78, 7.17], [2.0, 3.47, 9.09], [-0.0, 4.62, 10.86], [2.0, 5.78, 11.55], [0.0, 4.62, 13.36], [2.0, 5.78, 14.07], [2.0, 3.47, 15.85], [0.0, 4.62, 17.64], [2.0, 5.78, 18.34], [0.0, 4.62, 20.15], [2.0, 5.78, 20.86], [2.0, 3.47, 22.64], [0.0, 4.62, 24.43], [2.0, 5.78, 25.13], [0.0, 4.62, 26.94], [2.0, 5.78, 27.61], [2.0, 3.47, 29.45], [-0.0, 4.63, 31.16], [2.0, 5.66, 31.95], [2.0, 8.09, 6.82], [-0.0, 9.25, 7.17], [-0.0, 6.93, 9.09], [2.0, 8.09, 10.86], [0.0, 9.25, 11.55], [2.0, 8.09, 13.36], [0.0, 9.25, 14.07], [0.0, 6.93, 15.85], [2.0, 8.09, 17.64], [0.0, 9.25, 18.34], [2.0, 8.09, 20.15], [0.0, 9.25, 20.86], [0.0, 6.93, 22.64], [2.0, 8.09, 24.43], [0.0, 9.25, 25.13], [2.0, 8.09, 26.94], [-0.0, 9.24, 27.63], [0.0, 6.9, 29.45], [2.0, 8.01, 31.24], [0.0, 9.24, 31.58], [0.0, 9.27, 45.02], [2.0, 0.95, 44.16], [-1.0, 10.31, 42.48], [1.0, 1.98, 41.63], [0.01, 9.26, 39.94], [2.01, 0.94, 39.09], [-0.99, 10.3, 37.41], [1.01, 2.0, 36.55], [0.01, 0.91, 34.84], [2.01, 0.92, 34.2], [2.01, 3.03, 45.02], [2.0, 5.11, 44.16], [1.0, 4.07, 42.48], [1.0, 6.14, 41.63], [2.01, 3.02, 39.94], [2.01, 5.1, 39.09], [1.01, 4.07, 37.36], [1.01, 6.13, 36.52], [0.01, 5.13, 34.72], [2.01, 5.12, 34.06], [0.0, 0.95, 45.02], [0.0, 3.03, 44.16], [3.01, 1.99, 42.48], [3.01, 4.06, 41.63], [0.01, 0.94, 39.94], [0.01, 3.02, 39.09], [3.01, 1.99, 37.39], [3.01, 4.07, 36.5], [2.02, 2.99, 34.78], [0.01, 2.95, 34.07], [2.01, 7.19, 45.02], [2.0, 9.27, 44.16], [1.0, 8.23, 42.48], [1.0, 10.31, 41.63], [2.01, 7.18, 39.94], [2.01, 9.26, 39.09], [1.01, 8.22, 37.4], [1.01, 10.3, 36.59], [0.01, 9.27, 34.85], [2.01, 9.29, 34.19], [0.0, 5.11, 45.02], [0.0, 7.19, 44.16], [-1.0, 6.15, 42.48], [-1.0, 8.23, 41.63], [0.01, 5.1, 39.94], [0.01, 7.18, 39.09], [-0.99, 6.14, 37.37], [-0.99, 8.21, 36.57], [2.01, 7.23, 34.76], [0.01, 7.21, 34.15]], "relaxed_positions_A": [[2.0, 1.16, 6.82], [-0.0, 2.31, 7.17], [2.0, 10.4, 9.09], [2.0, 1.16, 10.86], [0.0, 2.31, 11.55], [2.0, 1.16, 13.36], [0.0, 2.31, 14.07], [0.0, 0.0, 15.85], [2.0, 1.16, 17.64], [0.0, 2.31, 18.34], [2.0, 1.16, 20.15], [0.0, 2.31, 20.86], [0.0, 0.0, 22.64], [2.0, 1.16, 24.43], [0.0, 2.31, 25.13], [2.0, 1.16, 26.94], [0.0, 2.31, 27.62], [0.0, 0.04, 29.46], [2.01, 1.19, 31.24], [0.01, 2.4, 31.97], [-0.0, 4.62, 6.82], [2.0, 5.78, 7.17], [2.0, 3.47, 9.09], [-0.0, 4.62, 10.86], [2.0, 5.78, 11.55], [0.0, 4.62, 13.36], [2.0, 5.78, 14.07], [2.0, 3.47, 15.85], [0.0, 4.62, 17.64], [2.0, 5.78, 18.34], [0.0, 4.62, 20.15], [2.0, 5.78, 20.86], [2.0, 3.47, 22.64], [0.0, 4.62, 24.43], [2.0, 5.78, 25.13], [0.0, 4.62, 26.94], [2.01, 5.77, 27.61], [2.0, 3.47, 29.46], [0.01, 4.65, 31.18], [2.01, 5.65, 32.0], [2.0, 8.09, 6.82], [-0.0, 9.25, 7.17], [-0.0, 6.93, 9.09], [2.0, 8.09, 10.86], [0.0, 9.25, 11.55], [2.0, 8.09, 13.36], [0.0, 9.25, 14.07], [0.0, 6.93, 15.85], [2.0, 8.09, 17.64], [0.0, 9.25, 18.34], [2.0, 8.09, 20.15], [0.0, 9.25, 20.86], [0.0, 6.93, 22.64], [2.0, 8.09, 24.43], [0.0, 9.25, 25.13], [2.0, 8.09, 26.94], [0.0, 9.24, 27.64], [0.0, 6.89, 29.44], [2.0, 8.01, 31.27], [0.01, 9.23, 31.6], [0.01, 9.26, 45.05], [2.01, 0.94, 44.2], [-0.99, 10.3, 42.52], [1.01, 1.98, 41.66], [0.01, 9.25, 39.97], [2.01, 0.93, 39.12], [-0.99, 10.29, 37.44], [1.01, 1.99, 36.57], [0.0, 0.9, 34.87], [2.01, 0.91, 34.29], [2.01, 3.02, 45.05], [2.01, 5.1, 44.2], [1.01, 4.06, 42.52], [1.01, 6.14, 41.66], [2.01, 3.01, 39.97], [2.01, 5.09, 39.12], [1.01, 4.06, 37.39], [1.01, 6.13, 36.54], [0.01, 5.12, 34.77], [2.01, 5.12, 34.1], [0.01, 0.94, 45.05], [0.0, 3.02, 44.2], [3.01, 1.98, 42.52], [3.01, 4.06, 41.66], [0.01, 0.93, 39.97], [0.01, 3.01, 39.12], [3.01, 1.98, 37.42], [3.01, 4.06, 36.52], [2.0, 2.99, 34.81], [0.0, 2.94, 34.1], [2.01, 7.18, 45.05], [2.01, 9.26, 44.2], [1.01, 8.22, 42.52], [1.01, 10.3, 41.66], [2.01, 7.17, 39.97], [2.01, 9.25, 39.12], [1.01, 8.21, 37.43], [1.01, 10.29, 36.61], [0.02, 9.25, 34.88], [2.02, 9.29, 34.26], [0.01, 5.1, 45.05], [0.0, 7.18, 44.2], [-0.99, 6.14, 42.52], [-1.0, 8.22, 41.66], [0.01, 5.09, 39.97], [0.01, 7.17, 39.12], [-0.99, 6.13, 37.4], [-0.99, 8.21, 36.59], [2.02, 7.2, 34.81], [0.02, 7.19, 34.21]], "largest_force_eV_per_A": 0.054}, "notes_on_the_results": {"warnings": ["The Fermi level has reached r²SCAN's own valence band, whose carriers hold it back, so the barriers are less sure. The edges are read just behind the relaxed atoms.", "A negative barrier's size isn't reliable, since the edges were corrected after the charge had settled, and the k-mesh misses the band's extremum. It means that there is little or no barrier, and that the other is about the gap."]}, "run_times": ["structure search with the learned potential PET-MAD and D3 (110 atoms): 168 s on 16 vCPUs (AMD EPYC).", "r²SCAN+rVV10 potentials and edges of a bulk crystal in our DFT code (5 atoms): 6 s on 16 vCPUs (AMD EPYC).", "HSE06 band edges of a bulk crystal in our DFT code (5 atoms): 8 s on 16 vCPUs (AMD EPYC).", "r²SCAN+rVV10 relaxation of a slab in our DFT code, 3 runs (50 to 110 atoms): 32 to 201 s each on 16 vCPUs (AMD EPYC).", "r²SCAN+rVV10 single point of a slab in our DFT code, 3 runs (50 to 110 atoms): 52 to 322 s each on 16 vCPUs (AMD EPYC)."]}